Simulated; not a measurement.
{"property": "local vibrational modes of a defect", "host": "monoclinic ZrO₂", "formula": "ZrO2", "defect": "C on a site of O paired with Si on a site of Zr", "symbol": "C_O–Si_Zr", "charge": "-2", "space_group_of_the_host": "P2_1/c", "series": ["Local modes of C on a site of O paired with another defect, in monoclinic ZrO₂", "Local modes of C_O–Si_Zr in monoclinic ZrO₂, by charge", "Local modes of C_O–Si_Zr(-2) across hosts"], "method": "Every value is calculated by DFT, and not measured, in the plane-wave PAW program VASP 6.6.1, and is in the meta-GGA r²SCAN unless it's under another method's name. The cell has 72 sites, on the lattice of r²SCAN in our DFT code, with one mean-value k-point, a cutoff of 500 eV and the PAW files C_GW_new, O_GW_new, Si and Zr_sv_GW. Its charge has a uniform background, and its forces no correction for that. Each run began with a rough one in PBEsol, from neutral atoms, whose mismatch in charge can set off a BRMIX warning there. The form and spin that it starts from were the lowest at this charge in HSE06, in a search of many sites, shapes and spins in our DFT code, on an earlier build, in which this charge is stable for some Fermi levels. That leaves out states whose carrier spreads into the host's bands. Such a search misses a lower form in about 4% of cases. r²SCAN relaxed that start, and moved each light atom (Si#1 and C#2) by ±0.02 Å along three axes. The other force constants began as the perfect supercell's in r²SCAN, with guessed springs for new bonds. Those that a local mode needs were then calculated, by further moves along it, until at least 95% of it lay along calculated moves. That analysis is by our own code. To compare methods, the screened hybrid HSE06 and the GGAs PBEsol and RPBE were each set to relax the defect in that cell, and to move it there along the highest of those modes, up to three (only the highest of a degenerate set), allowing for a small change in their shape. All keep that one lattice. Each method's own would change its values. There is no dispersion term, spin–orbit coupling, temperature or zero-point expansion of the lattice.", "lab_check": "For modes of heavier atoms, r²SCAN passed a check against 45 measured lines in semiconductors, with none in an oxide. It found no mode for one. Its harmonic values of the rest were 2.0% off on average and 9% at worst, and its changes between defects in one host were 8% off, with the right sign in 269 of the 270 that were over 3%. HSE06 was about 2% off, and PBEsol and RPBE 3 to 4% too low. Over both H and heavier atoms, 45 isotope shifts were 4.6% off. Most of the measured lines were read in abstracts, reviews and tables, and no mode in a gap of the host's bands was among them.", "known_error": "In 95 defects in oxides, nitrides and other crystals with wide gaps, a cell of about twice this size changed local modes by 0.5% on average and 2.6% at most, but for one that relaxed otherwise. A 2×2×2 k-mesh changed those of about 120 defects by 0.2% on average and 3% at most. Harder PAW files at 950 eV changed 115 defects' modes by 0.5% on average and 7% at most. Moving every atom changed three defects' by at most 0.2%. A mode near a band's edge can count as local in one cell and not in another, and one can be missed if it's weakly localised, above all in a gap, or if it lies mostly on a displaced neighbour. Under 1,000 cm⁻¹ HSE06's values, which come from its forces, are now and then rough. ", "definitions": "A local mode here lies outside the perfect crystal's phonon bands (over 1% above their top, or in a gap and 2.5% clear of them), and has at least 30% of its kinetic energy on the light atoms and their neighbours. The defect's other atoms may have modes of their own, which are given apart, and only where they were calculated and lie over 2% above the bands. The point group is that of the atoms within about 3 Å of the defect, to 0.05 Å. Modes that it makes degenerate are given as one, at their mean, since the cell's shape and its k-points can split them, and can lower the point group too. Wavenumbers are harmonic unless they're called anharmonic, and are for each element's commonest isotope. Whether a mode shows in infrared absorption or Raman scattering isn't calculated. A light atom's force constants and own wavenumbers are with every other atom held, along its three principal axes, and aren't lines of a spectrum. Its quartiles are those of the wavenumbers among which its kinetic energy along that axis is shared once all atoms move. Inside the host's bands these are rough, since they rest mostly on the perfect crystal's force constants, and are no sharp lines. A small v is a vacancy.", "notes": ["In the search r²SCAN preferred a somewhat different structure, so in r²SCAN this one may be metastable."], "structure_in_r²SCAN": {"shape": "One Si lies 0.78 Å from a 7-fold site of Zr, with 3 O at 1.66 to 1.70 Å and 1 C at 1.82 Å. One C lies 0.44 Å from a 4-fold site of O, with 1 Si at 1.82 Å, 3 Zr at 2.23 to 2.26 Å and 5 O at 2.55 to 2.89 Å. Those two atoms are 1.82 Å apart.", "point_group": "C1", "atoms_Å": {"Si#1": "0.000 0.000 0.000", "C#2": "-1.686 0.461 0.494", "O#3": "0.690 0.978 -1.153", "O#4": "0.679 0.567 1.431", "O#5": "1.012 -1.368 -0.060", "Zr#6": "-2.611 2.017 -0.814", "Zr#7": "-3.063 -0.838 1.707", "Zr#8": "-0.954 1.734 2.211", "O#9": "-1.747 -2.255 0.880", "O#10": "-1.573 3.221 0.830"}, "largest_force_left_eV/Å": 0.01}, "electrons_in_r²SCAN": {"net_spin_μB": 0, "least_gap_within_one_spin_at_the_k_point_eV": 2.74, "energies_of_other_net_spins_above_it_unrelaxed_eV": {"2 μB": 2.63}}, "top_of_the_host's_phonon_bands_in_r²SCAN": "806 cm⁻¹, from the force constants of a perfect cell of 144 sites. Those lack the long-range field of the longest longitudinal optical waves, which may lie higher, or in a gap. Without that field a gap among the optical bands can also close, and a mode in it then isn't listed.", "local_modes": [{"r²SCAN_wavenumber_cm⁻¹": 869, "degeneracy": 1, "lies": "8% above the host's phonon bands", "motion": "It's shared by Si#1 and C#2.", "shares_of_its_kinetic_energy": {"C#2": 0.43, "Si#1": 0.26, "O#3": 0.18, "O#4": 0.04}, "moves_for_a_longest_of_1": {"Si#1": "0.39 0.01 -0.33", "C#2": "-0.97 0.16 0.17", "O#3": "-0.22 -0.34 0.39", "O#4": "0.21 0.02 0.18", "O#5": "-0.08 0.12 0.03", "O#9": "-0.04 0.05 0.00", "O#10": "-0.03 -0.04 0.00"}, "changes_of_bonds_with_those_moves": {"Si#1–O#3": -0.96, "Si#1–O#4": 0.37, "Si#1–O#5": -0.38, "Si#1–C#2": 1.44, "C#2–Zr#6": -0.41, "C#2–Zr#7": -0.59, "C#2–Zr#8": 0.1, "C#2–O#4": 1.09, "C#2–O#10": -0.19}, "isotopes_in_r²SCAN": [{"change": "³⁰Si in place of ²⁸Si at Si#1", "wavenumber_cm⁻¹": 862, "shift_cm⁻¹": -7.3}, {"change": "¹³C in place of ¹²C at C#2", "wavenumber_cm⁻¹": 862, "shift_cm⁻¹": -7.3}, {"change": "¹⁸O in place of ¹⁶O at O#3", "wavenumber_cm⁻¹": 866, "shift_cm⁻¹": -3.1}], "by_method_cm⁻¹": {"r²SCAN": 869, "HSE06": 873, "PBEsol": 845, "RPBE": 856}, "methods'_range_as_%_of_their_mean": 3.3}, {"r²SCAN_wavenumber_cm⁻¹": 852, "degeneracy": 1, "lies": "6% above the host's phonon bands, but so near them that the longest longitudinal optical waves, which the cell lacks, may reach it", "shares_of_its_kinetic_energy": {"O#3": 0.49, "C#2": 0.27, "Si#1": 0.13, "O#4": 0.03}, "moves_for_a_longest_of_1": {"Si#1": "0.06 -0.32 0.22", "C#2": "-0.84 0.15 0.11", "O#3": "0.36 0.59 -0.73", "O#4": "0.17 0.02 0.19"}, "changes_of_bonds_with_those_moves": {"Si#1–O#3": 1.31, "Si#1–O#4": 0.13, "Si#1–O#5": -0.25, "Si#1–C#2": 0.92, "C#2–Zr#6": -0.4, "C#2–Zr#7": -0.51, "C#2–O#4": 0.96, "C#2–O#9": 0.13, "C#2–O#10": -0.12}, "isotopes_in_r²SCAN": [{"change": "³⁰Si in place of ²⁸Si at Si#1", "wavenumber_cm⁻¹": 849, "shift_cm⁻¹": -3.6}, {"change": "¹³C in place of ¹²C at C#2", "wavenumber_cm⁻¹": 837, "shift_cm⁻¹": -15.5}, {"change": "¹⁸O in place of ¹⁶O at O#3", "wavenumber_cm⁻¹": 824, "shift_cm⁻¹": -28.3}], "by_method_cm⁻¹": {"r²SCAN": 852, "HSE06": 855, "PBEsol": 820, "RPBE": 830}, "methods'_range_as_%_of_their_mean": 4.2}], "light_atoms_in_r²SCAN": [{"atom": "Si#1", "neighbours_Å": {"O#3": 1.662, "O#4": 1.682, "O#5": 1.702, "C#2": 1.817}, "principal_axes": [{"axis": "0.49 0.15 -0.86", "force_constant_eV/Å²": 35.5, "own_wavenumber_cm⁻¹": 587, "quartiles_cm⁻¹": [360, 490, 850]}, {"axis": "0.78 -0.52 0.35", "force_constant_eV/Å²": 34.5, "own_wavenumber_cm⁻¹": 579, "quartiles_cm⁻¹": [400, 450, 810]}, {"axis": "-0.40 -0.84 -0.37", "force_constant_eV/Å²": 26.1, "own_wavenumber_cm⁻¹": 504, "quartiles_cm⁻¹": [240, 390, 650]}]}, {"atom": "C#2", "neighbours_Å": {"Si#1": 1.817, "Zr#6": 2.233, "Zr#7": 2.248, "Zr#8": 2.259, "O#4": 2.546, "O#9": 2.744, "O#10": 2.783}, "principal_axes": [{"axis": "-0.97 0.15 0.18", "force_constant_eV/Å²": 26.5, "own_wavenumber_cm⁻¹": 776, "quartiles_cm⁻¹": [750, 850, 870]}, {"axis": "-0.01 -0.78 0.63", "force_constant_eV/Å²": 16.3, "own_wavenumber_cm⁻¹": 608, "quartiles_cm⁻¹": [490, 640, 710]}, {"axis": "0.24 0.61 0.76", "force_constant_eV/Å²": 13.6, "own_wavenumber_cm⁻¹": 556, "quartiles_cm⁻¹": [480, 550, 640]}]}], "bonds_by_method_Å": {"mean from Si#1 to O#3, O#4 and O#5": {"r²SCAN": 1.682, "HSE06": 1.681, "PBEsol": 1.697, "RPBE": 1.696}, "C#2–Si#1": {"r²SCAN": 1.817, "HSE06": 1.817, "PBEsol": 1.825, "RPBE": 1.822}}, "host_crystal": {"primitive_cell_Å": ["5.1534 0.0000 -0.0098", "0.0000 5.2249 0.0000", "-0.8617 0.0000 5.2606"], "supercell_matrices": {"72 sites": [[-1, 1, 1], [-1, -1, 1], [1, 0, 2]]}}, "run_times": ["r²SCAN relaxation, force constants and local modes, in VASP, in the small cell (72 atoms): 3,742 s on 16 vCPUs (AMD EPYC).", "HSE06 relaxation and displacements, in VASP, in the small cell (72 atoms): 2,567 s on 32 vCPUs (Intel Xeon).", "PBEsol relaxation and displacements, in VASP, in the small cell (72 atoms): 430 s on 16 vCPUs (AMD EPYC).", "RPBE relaxation and displacements, in VASP, in the small cell (72 atoms): 527 s on 16 vCPUs (AMD EPYC).", "r²SCAN single point at another spin, in VASP, in the small cell (72 atoms): 210 s on 16 vCPUs (AMD EPYC)."]}